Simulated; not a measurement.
{"formula": "Ba3Ni7Al2", "space_group": "R-3m", "property": "orbital make-up of the electronic states", "method": {"name": "r²SCAN, with Löwdin's projections of the states", "program": "our DFT code", "known_error": "In our tests on 61 crystals, our DFT code and VASP agreed within 0.05 eV on a centre and 1 point on a share nine times in ten, but another choice of orbitals often changes a share by 10 to 60% of itself, and typically moves a centre by 0.1 eV, or by 0.3 for an early metal's d and 0.7 for a metal's p."}, "notes": ["Our DFT code projects the states on free atoms' orbitals, made orthogonal by Löwdin's method, and our own script averages over energy, so counts and shares are approximate.", "A shell's centre is the mean energy of the middle 80% of its filled states, over all its element's atoms, and its marks are the means around their 10% and 90% points. Its count includes its share of the bonds, so a formally empty shell has one too.", "Energies are from the Fermi level, and states are counted down to −12 eV, or −17 for Ba 5p and Al 3p. A shell may have gaps between its marks, so its centre is a mean and needn't be a level. Weight in a distant band can pull a mark far out, and the centre too.", "Densities of states are of both spins, and are converged to about 5%, except beside narrow peaks and in dips. Those at the Fermi level are averaged over about 0.1 eV, so beside a steep edge they take in its tail.", "The rest of the states lies in shells that aren't named, such as most elements' outer s, or in no orbital, as between the atoms. Most metals' empty p shells aren't projected on, so their neighbours' counts and shares take in part of that weight.", "The empty d shell of Ba is projected on for the shares, and not for the counts.", "The d shell of Ba is wide enough to take in part of the neighbours' states, so its weight at the Fermi level can be too high.", "These states are calculated without spin–orbit coupling, which would split Ba 5p."], "caution": "The crystal's structure or ground state is in some doubt; see the notes after the results.", "values": {"filled_shells": {"Ba 5p": {"electrons_per_atom": 5.9, "centre_eV": -13.57, "lower_mark_eV": -14.5, "upper_mark_eV": -12.6}, "Ni 3d": {"electrons_per_atom": 9.0, "centre_eV": -1.61, "lower_mark_eV": -2.9, "upper_mark_eV": -0.7}, "Al 3p": {"electrons_per_atom": 2.6, "centre_eV": -2.81, "lower_mark_eV": -6.3, "upper_mark_eV": -0.8}}, "states_at_the_fermi_level_per_eV_per_atom": 0.57, "mean_states_per_eV_per_atom_in_ranges_from_the_fermi_level": {"−1.5 to 0 eV": 2.01, "−0.3 to 0 eV": 0.65, "0 to 0.3 eV": 0.63, "0 to 1.5 eV": 0.58}, "shares_at_the_fermi_level_percent": {"Ni 3d": 57, "Ba 5d": 16, "Al 3p": 10, "the rest": 17}, "states_at_the_fermi_level_per_eV_per_atom_of_its_element": {"Ba 5d": 0.37, "Ni 3d": 0.56, "Al 3p": 0.33}}, "structure": {"cell": {"a": 5.954, "c": 22.002}, "sites": [["Ba", "3a", 0, 0, 0], ["Ba", "6c", 0, 0, 0.1529], ["Ni", "3b", 0, 0, 0.5], ["Ni", "18h", 0.1323, 0.8677, 0.4069], ["Al", "6c", 0, 0, 0.3143]], "relaxed_in": "r²SCAN", "starting_structure": "a guess, made by putting other elements into a structure that a learned potential had relaxed, and scaling its cell"}, "ground_state": {"method": "r²SCAN", "program": "our DFT code", "energy_above_hull_meV_per_atom": 221, "magnetic_order": "none"}, "notes_on_the_results": {"notes": ["Within 1.5 eV of the Fermi level the density of states, per eV and atom and averaged over about 0.1 eV, is highest (4.47) at −1.00 eV. It stays above half of that from −1.43 to −0.78 eV. Within 1.5 eV of the Fermi level it is lowest (0.47) at +0.50 eV.", "The remaining notes are on the crystal's structure and ground state.", "The crystal's relaxation moved far from the starting structure."]}, "run_times": {"this_property": ["Our DFT code, r²SCAN single point with density of states, 2 runs (12 atoms, 7×7×7 k-mesh, 13×13×13 k-mesh for the density of states): 26 to 32 s each on 16 vCPUs (AMD EPYC).", "Of these, the runs added for the analysis of the shells (methods run: r²SCAN) used 6.9 vCPU-minutes.", "Of these, the runs added for the analysis of the Fermi level (methods run: r²SCAN) used 8.5 vCPU-minutes.", "A calculation may also rest on runs that weren't added for it."]}}